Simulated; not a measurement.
{"what": "One Ar atom of 50 eV hits α-cristobalite SiO₂(101) with 2.4 OSiMe₃ and 2.4 OH per nm², along the normal, as an ion from a plasma would", "aimed_at": "point 1 of an evenly scattered sequence", "series": "Other records change one of the energy, the projectile, the angle, the aim and the surface.", "method": "Born–Oppenheimer dynamics on r²SCAN forces from plane-wave PAW DFT in VASP, at a cutoff of 400 eV, with the PAW files O_GW_new, Si_GW, H_GW, C_GW_new and Ar_GW, the Γ point, Gaussian smearing of 0.08 eV and no dipole correction. Our script moved the atoms by velocity Verlet, with a varying time step. The slab was relaxed in r²SCAN, to forces of 0.03 eV/Å, and starts at rest, with no thermal or zero-point motion. The Ar arrives as a neutral atom with 50 eV far from the surface, and stands for an ion that has been neutralised on its way in. The atoms at the slab's back are on weak springs, with friction and a mass of at least 16 daltons, so that they take up the shock as a deep solid would. Atoms over 5.1 Å to the side of the first contact have a weaker friction, which takes up what would have spread sideways, unless the projectile has touched them or they're off their sites. Spin-polarised states are tried as atoms come loose. They're also tried every 70 steps while a bond is broken. From 337 fs on, up to 32 more trials come every four steps while a recoil of B, C, N, O, S, Se, Mo or W that has been torn from its bonds has no moment, or has come back with a high spin (when a lower one is tried), and up to 20 of them every ten steps while a bond is broken and there's no spin. A torn recoil counts as loose. If a trial's state is lower, and the atom or group that gains the moment is loose, that gets the difference back as motion, having been pulled back by too high a state. Otherwise the difference is lost. Whatever comes clear of the slab is taken out of the cell, and its energy is corrected for the rest of its way by calculating it and the slab apart. The run ends 60 fs after the last atom had 1 eV or was on its way out, or at a limit of time or steps. It goes on for up to 510 fs after the hardest collision while a halogen, or a projectile heavier than He, is driven in and most of the energy is potential, since it may then rebound. If a bond has changed, an atom other than H is over 2 Å from its place, or the slab has gained or lost an atom, it's then relaxed with its back held, which is a sudden quench.", "surface": "The slab was cut from the bulk crystal, with two sheets of tetrahedra. Its lowest layers are held at the bulk's places, and their cut bonds are capped with H. Its top was annealed with the learned potential PET-MAD-S 1.6, and r²SCAN+rVV10 then chose among several forms. SiMe₃ took the place of H in half of the silanols. The groups are crowded, and this is one of several ways to place them. The cell is Si₃₆C₁₂O₆₄H₄₈, over 163 Å², and 12.1 Å thick. Here only 40 atoms count as its back, and the rest are free.", "known_errors": "This is one trajectory, and no yield or mean. The first collision changes smoothly with the aim and the energy, but what leaves and what damage stays can change wholly with a shift of a few tenths of an Å, as a real surface's vibrations would bring. The surface is undamaged, where one under a plasma is soon disordered. The electrons stay in their ground state, so an ion's neutralisation energy and any heating of the electrons are left out. Along the part of its path that lies no more than 1 Å outside the slab, Lindhard and Scharff's formula puts the projectile's loss to them at 3.2 eV (6% of its energy), which is only a rough guide for so slow an atom, and ignores the slab's gap, which should lessen it. The usual cells' sizes and frictions were tested with the learned potential NEP89 and a ZBL repulsion, on 780 impacts of Ar at 25 to 75 eV on 13 surfaces, against cells of about 800 to 1,500 atoms, which for the amorphous ones were wider but no deeper. The projectile's fate was the same in 97%, and the energy that it kept differed by a mean 0.4% of the impact's. Where either cell lost an atom off its top, both lost as many in about 70%. The counts of broken bonds differed by 28% of their mean. This sort of impact hasn't been checked against measurements.", "doubts": ["Some of these results are doubtful; see the notes after them."], "depths": "Depths count down from the host's top, which is the highest atom of its own elements in the slab at rest, outside any loose molecule, and are negative above that. Bonds are judged by distance.", "first_atoms_near_the_line_of_flight_in_r²SCAN": [{"atom": "H", "depth_Å": -0.44, "off_the_line_by_Å": 1.79, "bonded_to": "1 C", "its_shortest_bond_Å": 1.1, "Bader_charge_e": -0.04}, {"atom": "H", "depth_Å": 0.13, "off_the_line_by_Å": 1.19, "bonded_to": "1 C", "its_shortest_bond_Å": 1.1, "Bader_charge_e": 0.04}, {"atom": "O", "depth_Å": 3.15, "off_the_line_by_Å": 1.55, "bonded_to": "2 Si", "its_shortest_bond_Å": 1.61, "Bader_charge_e": -1.61}, {"atom": "Si", "depth_Å": 4.14, "off_the_line_by_Å": 0.68, "bonded_to": "4 O", "its_shortest_bond_Å": 1.61, "Bader_charge_e": 3.23}], "outcome_in_r²SCAN": "The Ar hasn't left by the end, when it's 4.5 Å beneath the host's top, with 0.1 eV of kinetic energy. Nothing leaves within 435 fs. The impact reaches the slab's back, so the slab wasn't relaxed.", "the_trajectory_in_r²SCAN": {"fs": 435, "steps": 400, "the_projectile's_greatest_depth_Å": 5.52, "its_closest_approaches_Å": {"C": 2.38, "H": 1.68, "O": 1.58, "Si": 1.52}, "falls_to_a_lower_electronic_state": ["0.12 eV at 64 fs"], "greatest_kinetic_energy_of_one_of_the_slab's_atoms_eV": {"Si": {"in_the_trajectory": 5.4, "from_a_head-on_collision_of_two_free_atoms": 48.48}, "O": {"in_the_trajectory": 14.44, "from_a_head-on_collision_of_two_free_atoms": 40.84}, "H": {"in_the_trajectory": 1.15, "from_a_head-on_collision_of_two_free_atoms": 4.8}, "C": {"in_the_trajectory": 1.0, "from_a_head-on_collision_of_two_free_atoms": 35.55}}, "where_the_energy_is_at_the_end_eV": {"the_motion_of_all_that_left": 0.0, "the_motion_of_all_that_stayed": 6.35, "potential_energy": 15.87, "taken_up_by_friction": 28.43, "lost_in_changes_of_electronic_state": 0.12, "lost_by_the_total's_error": -0.77}, "some_steps": {"columns": ["fs", "the projectile's depth, Å", "its kinetic energy, eV", "its nearest atom, Å", "the slab's kinetic energy, eV", "the potential energy, eV"], "rows": [[0.8, -3.04, 50.02, "H 3.00", 0.0, -0.02], [5.0, -2.39, 49.91, "H 2.64", 0.0, 0.08], [9.2, -1.74, 49.36, "H 2.22", 0.01, 0.6], [13.4, -1.1, 47.77, "H 1.81", 0.15, 2.05], [17.7, -0.46, 45.53, "H 1.68", 0.93, 3.49], [22.0, 0.18, 44.44, "H 1.84", 2.01, 3.47], [26.5, 0.83, 44.42, "H 2.14", 2.62, 2.86], [30.9, 1.48, 43.9, "H 2.33", 2.73, 3.25], [43.6, 3.07, 14.28, "Si 1.52", 11.03, 24.61], [50.5, 3.4, 4.53, "Si 1.83", 25.78, 19.53], [138.5, 4.82, 0.53, "O 2.62", 11.97, 27.64], [260.4, 5.36, 0.14, "O 2.94", 9.64, 20.55], [423.0, 4.49, 0.07, "O 2.96", 6.54, 15.99]]}}, "the_hardest_collision": {"about": "The step with the greatest force on the projectile, before anything had left. Its potential energy counts from the slab at rest and the projectile far away, and is a single point in each method on r²SCAN's structures.", "fs": 43.6, "depth_Å": 3.07, "nearest_atom": "Si", "distance_Å": 1.52, "r²SCAN_force_eV_per_Å": 51.9, "the_projectile's_kinetic_energy_eV": 14.28, "potential_energy_eV": {"r²SCAN": 24.61, "r²SCAN+rVV10": 24.38, "PBEsol": 23.47, "RPBE": 25.42}, "the_methods'_spread": "1.95 eV, which is 4% of the impact's energy"}, "starting_structure": {"about": "36 atoms at and beneath the first contact, relaxed in r²SCAN. All places are in Cartesian Å, with x and y from the aim, and z from the host's top. The line of flight crosses x = y = 0 at z = 4.24.", "cell": [[12.857, 0.0, 0.0], [-2.052, 12.692, 0.0], [0.0, 0.0, 26.1]], "r²SCAN_gap_on_these_k-points_eV": 5.93, "atoms": ["H -3.00 -2.13 2.27", "H 0.09 -4.18 2.15", "H -1.59 -2.63 1.32", "C -2.68 -2.51 1.29", "H 0.75 2.31 1.28", "H -3.13 -3.50 1.15", "H 3.05 -3.36 1.14", "H -2.31 0.74 1.05", "H -4.49 1.61 0.91", "H 4.11 1.65 0.85", "H 0.60 -1.68 0.44", "C 1.19 2.39 0.27", "H -0.78 4.51 0.26", "H 2.01 1.67 0.21", "C -2.25 0.26 0.06", "Si 1.65 4.17 0.00", "Si -3.25 -1.31 -0.01", "Si 1.06 -4.04 -0.12", "H -1.19 0.03 -0.13", "H 0.40 2.09 -0.43", "C 0.55 -2.29 -0.47", "H -2.57 1.00 -0.68", "H -0.47 -2.23 -0.86", "H 1.22 -1.82 -1.21", "O -3.00 -1.98 -1.52", "H 2.00 1.58 -2.03", "O -1.51 3.80 -2.15", "O 2.44 0.72 -2.16", "Si -2.78 -1.49 -3.04", "O -1.42 -0.62 -3.15", "O -0.56 1.85 -3.55", "O 3.22 -1.31 -3.56", "Si 2.42 0.09 -3.66", "Si -1.37 3.24 -3.67", "Si -0.59 0.34 -4.14", "O 0.93 -0.20 -4.21"]}, "notes_on_the_results": {"doubts": ["The run reached its limit of steps at 435 fs, while an atom was still fast or loose or might rebound, so more might yet have happened."]}, "run_times": ["r²SCAN relaxation in VASP (160 atoms): 3,285 s on 32 vCPUs (AMD EPYC).", "single points of a free atom or molecule in VASP, in several spin states (r²SCAN) (1 atoms): 32 s on 16 vCPUs (AMD EPYC).", "a leg of a r²SCAN trajectory in VASP, 7 runs (161 atoms): 4,552 to 7,439 s each on 32 vCPUs (AMD EPYC, Intel Xeon).", "single points in VASP (r²SCAN, r²SCAN+rVV10, PBEsol, RPBE), 2 runs (160 to 161 atoms): 300 to 373 s each on 32 vCPUs (AMD EPYC, Intel Xeon).", "single points of a free atom or molecule in VASP, in several spin states (r²SCAN, r²SCAN+rVV10, PBEsol, RPBE) (1 atoms): 54 s on 16 vCPUs (AMD EPYC).", "r²SCAN single point in VASP, with Bader's charges by critic2 (160 atoms): 438 s on 32 vCPUs (AMD EPYC)."]}